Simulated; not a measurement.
{"formula": "Na4SrSi2Te6", "space_group": "C2", "property": "orbital make-up of the electronic states", "method": {"name": "r²SCAN+rVV10, with Löwdin's projections of the states", "program": "our DFT code", "known_error": "In our tests on 61 crystals, our DFT code and VASP agreed within 0.05 eV on a centre and 1 point on a share nine times in ten, but another choice of orbitals often changes a share by 10 to 60% of itself, and typically moves a centre by 0.1 eV, or by 0.3 for an early metal's d and 0.7 for a metal's p."}, "notes": ["Our DFT code projects the states on free atoms' orbitals, made orthogonal by Löwdin's method, and our own script averages over energy, so counts and shares are approximate.", "A shell's centre is the mean energy of the middle 80% of its filled states, over all its element's atoms, and its marks are the means around their 10% and 90% points. Its count includes its share of the bonds, so a formally empty shell has one too.", "Energies are from the valence-band top, and states are counted down to −17 eV. A shell may have gaps between its marks, so its centre is a mean and needn't be a level. Weight in a distant band can pull a mark far out, and the centre too.", "The shares of the highest filled and the lowest empty state are means over any states that are degenerate with them. Those within 0.3 eV can differ, since a flatter band nearby can outweigh that state.", "The empty d shell of Sr is projected on for the shares, and not for the counts.", "The d shell of Sr is wide enough to take in part of the neighbours' states, so its weight in the filled states can be too high.", "These states are calculated without spin–orbit coupling, which would split Te 5p.", "The remaining notes are on the crystal's structure and ground state.", "The gap in r²SCAN+rVV10 is typically 20 to 30% too narrow, by our tests.", "With spin–orbit coupling a gap in r²SCAN+rVV10 is usually too narrow, so it needn't be nearer the real one than the gap without."], "caution": "Some of these results are doubtful; see the notes after them.", "structure": {"cell": {"a": 7.644, "b": 13.218, "c": 8.387, "beta": 107.73}, "sites": [["Na", "2a", 0, 0, 0], ["Na", "2a", 0, 0.3257, 0], ["Na", "2a", 0, 0.6621, 0], ["Na", "2b", 0, 0.83, 0.5], ["Sr", "2b", 0, 0.1632, 0.5], ["Si", "4c", 0.048, 0.4958, 0.6475], ["Te", "4c", 0.2316, 0.492, 0.255], ["Te", "4c", 0.2315, 0.6548, 0.7456], ["Te", "4c", 0.244, 0.3417, 0.748]], "relaxed_in": "r²SCAN+rVV10", "starting_structure": "a guess, made by putting other elements into another crystal's structure, and relaxing or resizing it with learned potentials"}, "values": {"filled_shells": {"Si 3p": {"electrons_per_atom": 2.5, "centre_eV": null, "lower_mark_eV": null, "upper_mark_eV": -1.5}, "Te 5s": {"electrons_per_atom": 1.8, "centre_eV": -10.06, "lower_mark_eV": -11.3, "upper_mark_eV": -6.7}, "Te 5p": {"electrons_per_atom": 4.8, "centre_eV": -1.38, "lower_mark_eV": -3.5, "upper_mark_eV": -0.3}}, "shares_within_0.3_eV_of_the_valence_band_top_percent": {"Te 5p": 94, "Sr 4d": 2, "Si 3p": 1, "the rest": 2}, "shares_within_0.3_eV_of_the_conduction_band_bottom_percent": {"Te 5p": 30, "Sr 4d": 13, "Si 3p": 13, "Te 5s": 3, "the rest": 41}, "shares_of_the_highest_filled_state_percent": {"Te 5p": 93, "Sr 4d": 5, "the rest": 1}, "shares_of_the_lowest_empty_state_percent": {"Te 5p": 32, "Si 3p": 8, "Sr 4d": 6, "Te 5s": 3, "the rest": 52}}, "ground_state": {"method": "r²SCAN+rVV10", "program": "our DFT code", "energy_above_hull_meV_per_atom": 0, "magnetic_order": "none"}, "notes_on_the_results": {"notes": ["Part of Si 3p lies far down, among the s bands, which pull its lower mark down to −10.2 eV, and can pull its centre too, which comes out at −4.24 eV, so neither is given as a value.", "The rest of the states lies in shells that aren't named, such as most elements' outer s, or in no orbital, as between the atoms. At the conduction-band bottom it is so large that the named shells are a poor description. Most metals' empty p shells aren't projected on, so their neighbours' counts and shares take in part of that weight."]}, "run_times": {"this_property": ["Our DFT code, r²SCAN+rVV10 single point with density of states, 2 runs (13 atoms, 4×4×4 k-mesh, 567-point k-mesh for the density of states): 48 to 87 s each on 16 vCPUs.", "Of these, the runs added for the analysis of the shells (methods run: r²SCAN+rVV10) used 13 vCPU-minutes.", "Of these, the runs added for the analysis of the band edges (methods run: r²SCAN+rVV10) used 23 vCPU-minutes.", "A calculation may also rest on runs that weren't added for it."]}}